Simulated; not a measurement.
{"formula": "Ta6NiRu", "space_group": "Pm-3", "property": "Bader charges", "method": {"name": "r²SCAN, with Bader's analysis of the density", "program": "our DFT code", "known_error": "In our tests on over 100 crystals, our DFT code's and VASP's mean charges of an element differed by 0.01 e in the median, and by about 0.3 e at most, in perchlorates, where our DFT code's match a calculation with all the electrons."}, "notes": ["A Bader charge is not an oxidation state: in a salt it's usually smaller, and in an alloy it also counts how the atoms share the space.", "Our own script averages the atoms' charges, and gives any maximum of the density on a bond between two like atoms of a non-metal or metalloid to those atoms.", "Electrons between the atoms, as in an electride, count as an atom's unless the density has a maximum there.", "The values leave out spin–orbit coupling."], "structure": {"cell": {"a": 5.102}, "sites": [["Ta", "6f", 0.2505, 0, 0.5], ["Ni", "1a", 0, 0, 0], ["Ru", "1b", 0.5, 0.5, 0.5]], "relaxed_in": "r²SCAN", "starting_structure": "a guess, made by putting other elements into a structure that a learned potential had relaxed, and scaling its cell"}, "values": {"mean_charges_e": {"Ta": 0.49, "Ni": -1.15, "Ru": -1.82}, "mean_basin_volumes_Å3": {"Ta": 16.0, "Ni": 16.1, "Ru": 20.6}}, "ground_state": {"method": "r²SCAN", "program": "our DFT code", "energy_above_hull_meV_per_atom": 72, "magnetic_order": "none"}, "run_times": {"this_property": ["Our DFT code, r²SCAN single point with Bader charges (8 atoms, 686 k-points): 33 s on 4 vCPUs (AMD EPYC)."]}}